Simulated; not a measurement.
{"material": "P-3m1 SnSe₂(0001) on R3m GeTe(11-20)", "family": "junctions of semiconductors and insulators", "design": {"substrate": "GeTe", "film": "SnSe2", "fit": 1}, "method": "One abrupt interface between two stoichiometric slabs in vacuum, at 0 K, with the film strained to the substrate. Indices are on the axes of each space group's standard setting. Each crystal was relaxed beforehand in r²SCAN+rVV10 in VASP. The learned potential PET-MAD ranked its faces and endings, and with D3 chose the arrangement, and but for magnetic metals and some other magnets set the film's thinning and inner displacements and each slab's far face, which DFT holds as they are. r²SCAN+rVV10 in our DFT code (PAW, 480 eV, dipole correction) relaxed up to 6 Å on each side of the interface, and the same atoms of each slab alone, for up to three pairs of endings. The values are those of the pair with the highest work of separation less the cost of its two cuts, which is the potential's less what the bare slabs gain in DFT. Band edges are those of the unstrained bulk crystals in HSE06, plus any spin–orbit shift, lined up by the atoms' potentials in each slab's middle, and followed to the interface along any field there. The spin–orbit shifts of GeTe are HSE06's own, on that build. They're how far the whole zone's edges move, against the mean potential, when the coupling is turned on. The spin–orbit shifts of SnSe₂ are from r²SCAN in VASP.", "check_against_measurements": {"summary": "The valence offsets were compared with published measurements on 103 pairs, whatever face was measured, and the conduction offsets on 40, many of them derived from measured gaps. They were 0.91 and 0.93 eV off (root mean square). Half of the valence offsets were within 0.38 eV, but 19 missed by over 1 eV, and the worst by 3.9 eV. Sorted afterwards, those with a face that is said to be made neutral by a partly filled plane, or with a warning of a field, did no better than predicting no change, and those with a gap of over 6 eV were about 1.2 eV off. The work and the dipole are unchecked. About a fifth of the library was added after this comparison: most of its magnets, ordered alloys and semimetals, every crystal of over 24 atoms, and those with Pr, Nd or a noble gas.", "properties": {"valence offset": {"bar": "missed, with a mean error in a change of 0.92 eV, against a bar of 0.35 and 1.76 for predicting no change", "least_change_taken_as_resolved": "0.95 eV"}, "conduction offset": {"bar": "missed, with a mean error in a change of 0.70 eV, against a bar of 0.35 and 1.42 for predicting no change", "least_change_taken_as_resolved": "0.95 eV"}}}, "known_limit": "Our DFT code often warns that a k-mesh, which is shifted off Γ, lacks the crystal's symmetry. For 107 bulk crystals with that warning, the HSE06 gaps were within 0.1 eV of VASP's. Its effect on the slabs is untested.", "warnings": ["Nothing tests how far the two crystals would react in time, or whether this interface could be grown. Other faces, endings or oxygen contents can give very different values."], "caution": "Some of these results are doubtful; see the notes after them.", "substrate": {"formula": "GeTe", "space_group": "R3m", "lattice_lengths_A": [4.177, 4.177, 10.751], "face": "(11-20)", "cells_in_the_ending": 1, "outer_planes_before_relaxing": "GeTe, GeTe at 2.1 Å", "on_the_relaxed_bare_face": "each element's outermost atom lies at a depth of 0.0 Å for Te and 0.2 Å for Ge", "hse06_gap_eV": 0.6, "r2scan_rvv10_gap_without_spin_orbit_coupling_eV": 0.55, "spin_orbit_coupling_included": true, "bare_ionisation_energy_eV": 4.66, "bare_electron_affinity_eV": 4.06}, "film": {"formula": "SnSe2", "space_group": "P-3m1", "lattice_lengths_A": [3.835, 3.835, 6.22], "face": "(0001)", "cells_in_the_ending": 1, "outer_planes_before_relaxing": "Se, Sn at 1.6 Å", "on_the_relaxed_bare_face": "each element's outermost atom lies at a depth of 0.0 Å for Se and 1.6 Å for Sn", "note": "The lattice lengths are the unstrained crystal's, and the bare levels the strained film's.", "hse06_gap_eV": 1.25, "r2scan_rvv10_gap_without_spin_orbit_coupling_eV": 0.89, "spin_orbit_coupling_included": true, "bare_ionisation_energy_eV": 6.47, "bare_electron_affinity_eV": 5.22}, "fit": "8 cells of SnSe₂(0001) on 4 of GeTe(11-20), with [11-20] along [1-102], in 103.7 Å² and 184 atoms; the film is strained by +4.9% and −2.9% in the plane and −0.5% along its normal", "values": {"valence_offset_eV": -1.05, "conduction_offset_eV": -0.4, "work_of_separation_J_per_m2": 0.31, "shortest_distance_across_A": 3.18, "interface_dipole_eV": 0.77, "alignment": "staggered (type II), with the lower conduction edge in SnSe₂ and the higher valence edge in GeTe"}, "standard_errors": {}, "definitions": {"valence_offset_eV": "The film's valence edge less the substrate's.", "conduction_offset_eV": "The film's conduction edge less the substrate's.", "work_of_separation_J_per_m2": "The energy to part the interface into two relaxed slabs, with the film still strained.", "shortest_distance_across_A": "The shortest distance between an atom of the substrate and one of the film.", "interface_dipole_eV": "How far joining raises the film's levels against the substrate's, from where a common vacuum level puts them."}, "search": ["the learned potential PET-MAD, with D3's dispersion, relaxed 32 placings, and has a work of separation of 0.35 J/m² for this one", "GeTe ends, before relaxing and in one cell of its face, in GeTe, GeTe at 2.1 Å", "SnSe₂ ends, before relaxing and in one cell of its face, in Se, Sn at 1.6 Å"], "other_endings": [], "bonding": "shortest distance across 3.18 Å (Se–Ge, the film's atom first); contacts within 1.17 times their covalent radii and 0.7 Å of both atoms' shortest: none", "structure": {"cell_A": [[4.6, 6.002, 0.0], [-12.678, 6.002, 0.0], [0.0, 0.0, 60.48]], "symbols": "Ge Te Ge Te Ge Te Ge Te Ge Te Ge Te Ge Te Ge Te Ge Te Ge Te Ge Te Ge Te Ge Te Ge Te Ge Te Ge Te Ge Te Ge Te Ge Te Ge Te Ge Te Ge Te Ge Te Ge Te Ge Te Ge Te Ge Te Ge Te Ge Te Ge Te Ge Te Ge Te Ge Te Ge Te Ge Te Ge Te Ge Te Ge Te Ge Te Ge Te Ge Te Ge Te Ge Te Ge Te Se Sn Se Se Sn Se Se Sn Se Se Sn Se Se Sn Se Se Sn Se Se Sn Se Se Sn Se Se Sn Se Se Sn Se Se Sn Se Se Sn Se Se Sn Se Se Sn Se Se Sn Se Se Sn Se Se Sn Se Se Sn Se Se Sn Se Se Sn Se Se Sn Se Se Sn Se Se Sn Se Se Sn Se Se Sn Se Se Sn Se Se Sn Se Se Sn Se Se Sn Se Se Sn Se Se Sn Se Se Sn Se", "substrate_atoms": 88, "positions_from_the_learned_potential_A": [[-8.66, 6.07, 7.73], [-4.25, 8.76, 7.46], [-6.28, 8.94, 9.34], [-10.87, 5.78, 9.53], [-8.44, 6.08, 11.81], [-4.22, 8.8, 11.73], [-6.08, 8.99, 13.79], [-10.83, 5.79, 13.79], [-8.38, 5.99, 15.88], [-4.21, 8.8, 15.88], [-6.08, 8.99, 17.97], [-10.83, 5.79, 17.97], [-8.38, 5.99, 20.06], [-4.21, 8.8, 20.06], [-6.08, 8.99, 22.14], [-10.83, 5.79, 22.14], [-8.41, 6.09, 24.2], [-4.2, 8.82, 24.18], [-6.27, 9.02, 26.53], [-10.83, 5.85, 26.44], [-8.63, 6.18, 28.32], [-4.24, 8.87, 28.38], [-4.34, 6.07, 7.73], [-4.53, 2.76, 7.46], [-1.96, 8.94, 9.34], [-6.56, 5.78, 9.53], [-4.13, 6.08, 11.81], [-4.5, 2.79, 11.73], [-1.76, 8.99, 13.79], [-6.51, 5.79, 13.79], [-4.06, 5.99, 15.88], [-4.49, 2.79, 15.88], [-1.76, 8.99, 17.97], [-6.51, 5.79, 17.97], [-4.06, 5.99, 20.06], [-4.49, 2.79, 20.06], [-1.76, 8.99, 22.14], [-6.51, 5.79, 22.14], [-4.1, 6.09, 24.2], [-4.48, 2.81, 24.18], [-1.94, 9.0, 26.55], [-6.55, 5.84, 26.46], [-4.31, 6.2, 28.4], [-4.47, 2.83, 28.4], [4.3, 6.07, 7.73], [-8.57, 8.76, 7.46], [2.08, 2.94, 9.34], [2.08, 5.78, 9.53], [-0.09, 0.08, 11.81], [-8.54, 8.8, 11.73], [2.28, 2.99, 13.79], [2.13, 5.79, 13.79], [4.58, 5.99, 15.88], [-8.53, 8.8, 15.88], [2.28, 2.99, 17.97], [2.13, 5.79, 17.97], [4.58, 5.99, 20.06], [-8.53, 8.8, 20.06], [2.28, 2.99, 22.14], [2.13, 5.79, 22.14], [-0.06, 0.1, 24.18], [-8.51, 8.82, 24.17], [2.07, 3.01, 26.53], [2.09, 5.83, 26.44], [-0.28, 0.13, 28.29], [-8.57, 8.88, 28.37], [-0.02, 6.07, 7.73], [-0.21, 2.76, 7.46], [-2.24, 2.94, 9.34], [-2.24, 5.78, 9.53], [0.19, 6.08, 11.81], [-0.18, 2.79, 11.73], [-2.04, 2.99, 13.79], [-2.19, 5.79, 13.79], [0.26, 5.99, 15.88], [-0.17, 2.79, 15.88], [-2.04, 2.99, 17.97], [-2.19, 5.79, 17.97], [0.26, 5.99, 20.06], [-0.17, 2.79, 20.06], [-2.04, 2.99, 22.14], [-2.19, 5.79, 22.14], [0.22, 6.1, 24.19], [-0.16, 2.82, 24.17], [-2.23, 2.99, 26.56], [-2.27, 5.83, 26.47], [-0.0, 6.15, 28.36], [-0.17, 2.84, 28.38], [-1.72, 5.51, 53.02], [-3.73, 4.76, 51.46], [-1.99, 3.26, 49.9], [-1.74, 5.49, 46.89], [-3.75, 4.73, 45.33], [-2.01, 3.23, 43.76], [-1.74, 5.49, 40.71], [-3.75, 4.73, 39.14], [-2.01, 3.23, 37.58], [-1.77, 5.46, 34.56], [-3.83, 4.7, 33.05], [-2.12, 3.22, 31.46], [-0.27, 1.76, 53.02], [2.32, 7.01, 51.46], [4.05, 5.51, 49.9], [-0.3, 1.74, 46.89], [2.3, 6.98, 45.33], [4.03, 5.48, 43.76], [-0.3, 1.74, 40.71], [2.3, 6.98, 39.14], [4.03, 5.48, 37.58], [-0.35, 1.72, 34.58], [2.24, 6.97, 33.02], [3.97, 5.49, 31.45], [-4.02, 2.51, 53.02], [-1.43, 7.76, 51.46], [0.31, 6.26, 49.9], [-4.04, 2.49, 46.89], [-1.45, 7.73, 45.33], [0.29, 6.23, 43.76], [-4.04, 2.49, 40.71], [-1.45, 7.73, 39.14], [0.29, 6.23, 37.58], [-4.1, 2.44, 34.57], [-1.53, 7.72, 33.03], [0.22, 6.19, 31.42], [2.03, 4.76, 53.02], [0.02, 4.0, 51.46], [1.75, 2.5, 49.9], [2.0, 4.74, 46.89], [-0.0, 3.98, 45.33], [1.73, 2.48, 43.76], [2.0, 4.74, 40.71], [-0.0, 3.98, 39.14], [1.73, 2.48, 37.58], [1.95, 4.72, 34.55], [-0.07, 3.93, 33.01], [1.68, 2.44, 31.46], [-9.2, 7.01, 53.02], [-11.22, 6.26, 51.46], [-9.48, 4.76, 49.9], [-9.23, 6.99, 46.89], [-11.24, 6.23, 45.33], [-9.5, 4.73, 43.76], [-9.23, 6.99, 40.71], [-11.24, 6.23, 39.14], [-9.5, 4.73, 37.58], [-9.28, 6.97, 34.62], [-11.3, 6.22, 33.05], [-9.6, 4.73, 31.49], [-6.9, 10.01, 53.02], [-8.92, 9.26, 51.46], [-7.18, 7.76, 49.9], [-6.93, 9.99, 46.89], [-8.94, 9.23, 45.33], [-7.2, 7.73, 43.76], [-6.93, 9.99, 40.71], [-8.94, 9.23, 39.14], [-7.2, 7.73, 37.58], [-7.01, 9.96, 34.58], [-9.0, 9.19, 33.03], [-7.25, 7.67, 31.47], [-5.46, 6.26, 53.02], [-7.47, 5.51, 51.46], [-5.74, 4.01, 49.9], [-5.48, 6.24, 46.89], [-7.49, 5.48, 45.33], [-5.76, 3.98, 43.76], [-5.48, 6.24, 40.71], [-7.49, 5.48, 39.14], [-5.76, 3.98, 37.58], [-5.52, 6.21, 34.61], [-7.57, 5.46, 33.08], [-5.9, 3.99, 31.49], [-3.16, 9.26, 53.02], [-5.17, 8.51, 51.46], [-3.44, 7.01, 49.9], [-3.18, 9.24, 46.89], [-5.19, 8.48, 45.33], [-3.46, 6.98, 43.76], [-3.18, 9.24, 40.71], [-5.19, 8.48, 39.14], [-3.46, 6.98, 37.58], [-3.25, 9.19, 34.59], [-5.28, 8.46, 33.05], [-3.53, 6.91, 31.45]], "relaxed_positions_A": [[-8.66, 6.07, 7.73], [-4.25, 8.76, 7.46], [-6.28, 8.94, 9.34], [-10.87, 5.78, 9.53], [-8.44, 6.08, 11.81], [-4.22, 8.8, 11.73], [-6.08, 8.99, 13.79], [-10.83, 5.79, 13.79], [-8.38, 5.99, 15.88], [-4.21, 8.8, 15.88], [-6.08, 8.99, 17.97], [-10.83, 5.79, 17.97], [-8.38, 5.99, 20.06], [-4.21, 8.8, 20.06], [-6.08, 8.99, 22.14], [-10.83, 5.79, 22.14], [-8.45, 6.09, 24.13], [-4.22, 8.81, 24.2], [-6.27, 8.99, 26.48], [-10.85, 5.84, 26.38], [-8.66, 6.19, 28.23], [-4.26, 8.86, 28.35], [-4.34, 6.07, 7.73], [-4.53, 2.76, 7.46], [-1.96, 8.94, 9.34], [-6.56, 5.78, 9.53], [-4.13, 6.08, 11.81], [-4.5, 2.79, 11.73], [-1.76, 8.99, 13.79], [-6.51, 5.79, 13.79], [-4.06, 5.99, 15.88], [-4.49, 2.79, 15.88], [-1.76, 8.99, 17.97], [-6.51, 5.79, 17.97], [-4.06, 5.99, 20.06], [-4.49, 2.79, 20.06], [-1.76, 8.99, 22.14], [-6.51, 5.79, 22.14], [-4.13, 6.08, 24.14], [-4.5, 2.81, 24.2], [-1.96, 8.98, 26.5], [-6.57, 5.84, 26.4], [-4.36, 6.18, 28.27], [-4.51, 2.81, 28.35], [4.3, 6.07, 7.73], [-8.57, 8.76, 7.46], [2.08, 2.94, 9.34], [2.08, 5.78, 9.53], [-0.09, 0.08, 11.81], [-8.54, 8.8, 11.73], [2.28, 2.99, 13.79], [2.13, 5.79, 13.79], [4.58, 5.99, 15.88], [-8.53, 8.8, 15.88], [2.28, 2.99, 17.97], [2.13, 5.79, 17.97], [4.58, 5.99, 20.06], [-8.53, 8.8, 20.06], [2.28, 2.99, 22.14], [2.13, 5.79, 22.14], [-0.08, 0.1, 24.13], [-8.54, 8.81, 24.19], [2.07, 2.99, 26.48], [2.06, 5.84, 26.37], [-0.3, 0.14, 28.19], [-8.6, 8.88, 28.33], [-0.02, 6.07, 7.73], [-0.21, 2.76, 7.46], [-2.24, 2.94, 9.34], [-2.24, 5.78, 9.53], [0.19, 6.08, 11.81], [-0.18, 2.79, 11.73], [-2.04, 2.99, 13.79], [-2.19, 5.79, 13.79], [0.26, 5.99, 15.88], [-0.17, 2.79, 15.88], [-2.04, 2.99, 17.97], [-2.19, 5.79, 17.97], [0.26, 5.99, 20.06], [-0.17, 2.79, 20.06], [-2.04, 2.99, 22.14], [-2.19, 5.79, 22.14], [0.19, 6.09, 24.13], [-0.18, 2.81, 24.19], [-2.26, 2.97, 26.5], [-2.3, 5.83, 26.4], [-0.04, 6.13, 28.23], [-0.21, 2.83, 28.33], [-1.76, 5.49, 53.03], [-3.77, 4.74, 51.48], [-2.04, 3.24, 49.91], [-1.79, 5.47, 46.91], [-3.79, 4.71, 45.34], [-2.06, 3.21, 43.78], [-1.79, 5.47, 40.72], [-3.79, 4.71, 39.16], [-2.06, 3.21, 37.59], [-1.75, 5.46, 34.56], [-3.82, 4.7, 33.03], [-2.14, 3.2, 31.43], [-0.32, 1.74, 53.03], [2.27, 6.99, 51.48], [4.0, 5.49, 49.91], [-0.34, 1.72, 46.91], [2.25, 6.96, 45.34], [3.99, 5.46, 43.78], [-0.34, 1.72, 40.72], [2.25, 6.96, 39.16], [3.99, 5.46, 37.59], [-0.34, 1.72, 34.56], [2.24, 6.96, 33.0], [3.96, 5.47, 31.42], [-4.06, 2.49, 53.03], [-1.47, 7.74, 51.48], [0.26, 6.24, 49.91], [-4.09, 2.47, 46.91], [-1.49, 7.71, 45.34], [0.24, 6.21, 43.78], [-4.09, 2.47, 40.72], [-1.49, 7.71, 39.16], [0.24, 6.21, 37.59], [-4.09, 2.44, 34.57], [-1.52, 7.71, 33.01], [0.22, 6.19, 31.4], [1.98, 4.74, 53.03], [-0.03, 3.99, 51.48], [1.7, 2.49, 49.91], [1.96, 4.72, 46.91], [-0.05, 3.96, 45.34], [1.69, 2.46, 43.78], [1.96, 4.72, 40.72], [-0.05, 3.96, 39.16], [1.69, 2.46, 37.59], [1.96, 4.71, 34.54], [-0.07, 3.94, 32.98], [1.67, 2.43, 31.42], [-9.25, 6.99, 53.03], [-11.26, 6.24, 51.48], [-9.53, 4.74, 49.91], [-9.28, 6.97, 46.91], [-11.28, 6.21, 45.34], [-9.55, 4.71, 43.78], [-9.28, 6.97, 40.72], [-11.28, 6.21, 39.16], [-9.55, 4.71, 37.59], [-9.26, 6.98, 34.59], [-11.29, 6.21, 33.03], [-9.6, 4.73, 31.46], [-6.95, 9.99, 53.03], [-8.96, 9.24, 51.48], [-7.23, 7.74, 49.91], [-6.98, 9.97, 46.91], [-8.98, 9.21, 45.34], [-7.25, 7.72, 43.78], [-6.98, 9.97, 40.72], [-8.98, 9.21, 39.16], [-7.25, 7.72, 37.59], [-6.98, 9.96, 34.57], [-9.0, 9.2, 32.99], [-7.25, 7.67, 31.44], [-5.51, 6.24, 53.03], [-7.52, 5.49, 51.48], [-5.78, 3.99, 49.91], [-5.53, 6.22, 46.91], [-7.54, 5.46, 45.34], [-5.8, 3.96, 43.78], [-5.53, 6.22, 40.72], [-7.54, 5.46, 39.16], [-5.8, 3.96, 37.59], [-5.5, 6.22, 34.6], [-7.56, 5.46, 33.06], [-5.89, 3.98, 31.46], [-3.21, 9.24, 53.03], [-5.22, 8.49, 51.48], [-3.48, 6.99, 49.91], [-3.23, 9.22, 46.91], [-5.24, 8.46, 45.34], [-3.5, 6.96, 43.78], [-3.23, 9.22, 40.72], [-5.24, 8.46, 39.16], [-3.5, 6.96, 37.59], [-3.24, 9.19, 34.59], [-5.26, 8.46, 33.02], [-3.52, 6.91, 31.43]], "largest_force_eV_per_A": 0.01}, "notes_on_the_results": {"warnings": ["The joined cell has next to no gap in r²SCAN, so the offsets depend on how the states there are filled.", "The comparison with measurements had no search of the whole zone, and took every spin–orbit shift from r²SCAN, so it doesn't test how the edges of GeTe are found here."]}, "run_times": ["structure search with the learned potential PET-MAD and D3 (184 atoms): 309 s on 16 vCPUs (AMD EPYC).", "r²SCAN+rVV10 potentials and edges of a bulk crystal in our DFT code, 2 runs (2 to 3 atoms): 5 to 11 s each on 16 vCPUs (AMD EPYC, Intel Xeon).", "HSE06 band edges of a bulk crystal in our DFT code, 2 runs (2 to 3 atoms): 6 to 11 s each on 16 vCPUs (AMD EPYC).", "r²SCAN+rVV10 relaxation of a slab in our DFT code, 3 runs (88 to 184 atoms): 44 to 1,373 s each on 16 vCPUs (AMD EPYC, Intel Xeon).", "r²SCAN+rVV10 single point of a slab in our DFT code, 3 runs (88 to 184 atoms): 86 to 902 s each on 16 vCPUs (Intel Xeon).", "HSE06 band edges of GeTe, at listed points and over the zone, in our DFT code (2 atoms): 11 s on 16 vCPUs (AMD EPYC).", "HSE06 band edges of GeTe over the zone, without and with spin–orbit coupling, each started from r²SCAN, in our DFT code (2 atoms): 110 s on 16 vCPUs (Intel Xeon).", "HSE06 band edges of SnSe₂, at listed points and over the zone, in our DFT code (3 atoms): 13 s on 16 vCPUs (AMD EPYC)."]}